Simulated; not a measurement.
{"property": "how strain changes a point defect's energies", "host": "monoclinic HfO2", "formula": "HfO2", "defect": "Ca on a site of Hf", "symbol": "Ca_Hf", "method": "Plane-wave PAW DFT, in a supercell of 144 sites with one k-point away from Γ, Gaussian smearing of 0.01 eV and no symmetry, at 0 K and without vibrations, dispersion or spin–orbit coupling. Each charge starts from its own lowest site, structure and spin, which a search of many sites, rebonded shapes and random moves had found in r²SCAN and HSE06, without strain and with an older build. HSE06 relaxed the atoms to 0.005 eV/Å without strain, and to 0.01 at each strain of the series. DD-r²SCAN and r²SCAN each moved the atoms again, without strain. Each method has its own lattice and elastic constants, and its cutoff's middle is 510 eV in HSE06, 570 eV in DD-r²SCAN and 570 eV in r²SCAN. DD-r²SCAN is a dielectric-dependent global hybrid on r²SCAN, whose 22.0% of exact exchange is the inverse of r²SCAN's optical permittivity. Each relaxed cell was searched for lower electronic states. A strained one starts from the unstrained structure and magnetic order, so another form may come lower under strain. Dipoles come from the stress less the perfect supercell's, averaged over the defect's own symmetry. Charged formation energies have Kumagai and Oba's correction, with r²SCAN's static permittivity and its slope in the strain. Their dipoles take the band edge's own slope, in place of the program's estimated offset.", "known_error": "Against measurements, and as a share of their mean size, HSE06 missed the volumes of 12 dopants in Si, Ge, GaAs and diamond by 20% on average, the pressure shifts of 16 levels in Si, Ge, GaAs and InP by 19%, and the traceless dipoles of 6 defects in Si and diamond by 26%, with every clear sign right. Most of those levels' shifts are largely the band's own. No other host was checked, and so no oxide or nitride.", "definitions": "Strain and stress are positive in tension. The conventional cell's a lies along x and its b in the plane of x and y, and tensors are listed as xx, yy, zz, yz, xz and xy. The elastic dipole is minus the formation energy's slope in the strain, with the atoms' chemical potentials fixed. The relaxation volume is that energy's slope in the pressure, where 1 Å³ is 6.24 meV/GPa. It's the crystal's change of volume at a fixed number of sites. An atom's listed neighbours are only its nearest, and may leave out bonds that are over about a tenth longer. A charged defect's values depend on where its electrons go, and have the Fermi level tied to the valence band's top unless they name the conduction band. Where a strain splits either edge, dipoles and slopes take its mean, while the series takes the highest valence state and the lowest conduction one. Under biaxial strain the crystal is a film on the named plane with a free face, and under uniaxial stress a bar along the named direction with free sides, both by linear elasticity. The values hold only for the printed form and its copies under the host's symmetry. Any form on an unlike site or along an unlike bond wasn't strained, though it can lie close in energy and have slopes of the other sign.", "notes": ["At the charge 0: The search had doubts of its own about this state, such as a rearranged host or a poor fit to a point charge."], "host_crystal": {"space_group": "P2_1/c", "a_b_c_Å": {"HSE06": [5.127, 5.174, 5.302], "DD-r²SCAN": [5.102, 5.164, 5.274], "r²SCAN": [5.113, 5.182, 5.295]}, "β_in_HSE06_degrees": 99.6, "volume_per_atom_Å3": {"HSE06": 11.56, "DD-r²SCAN": 11.42, "r²SCAN": 11.53}, "bulk_modulus_GPa": {"HSE06": 209, "DD-r²SCAN": 202, "r²SCAN": 195}, "elastic_constants_in_HSE06_GPa": {"C11": 358, "C12": 180, "C13": 107, "C15": 45, "C22": 421, "C23": 174, "C25": -9, "C33": 305, "C35": 2, "C44": 97, "C46": -11, "C55": 101, "C66": 141}, "band_gap_eV": {"HSE06": 5.72, "DD-r²SCAN": 6.59, "r²SCAN": 4.59}, "gap_under_pressure_meV_per_GPa": {"HSE06": 0.4, "DD-r²SCAN": 7.8, "r²SCAN": 5.4}, "dipole_to_add_per_unit_charge_for_the_conduction_band_in_HSE06_eV": [0.9, 1.7, -2.1, 0.0, -2.7, 0.0]}, "states": [{"charge": 0, "net_spin_μB": 0, "structure_in_HSE06": {"point_group_within_0.1_Å": "1", "in_words": "One Ca has 7 O at 2.20 to 2.37 Å, and lies 0.17 Å from a site of Hf, which in the perfect crystal has 7 neighbours at a mean 2.15 Å. One O lies between the sites, with 1 O at 1.45 Å, 1 Hf at 2.19 Å and 1 Ca at 2.25 Å. A site of O, which in the perfect crystal has 3 neighbours at a mean 2.08 Å, is empty, with 1 Hf at 2.14 Å, 1 Ca at 2.17 Å and 1 Hf at 2.30 Å from its middle. The host's other largest moves are O by 0.46 Å.", "nearest_atoms_Å": ["Ca -0.79 -1.19 0.06", "O 0.37 0.69 0.54", "O 0.29 -0.06 1.77", "Hf 2.22 1.59 -0.21", "O -1.51 -2.62 -1.44", "O 1.16 -2.14 0.42", "O -1.96 -2.66 1.35", "Hf -0.40 1.20 -2.65", "O -1.80 0.09 -1.62", "O -2.39 0.15 1.18"]}, "Bader_charges_and_volumes_in_HSE06": "Ca +1.59 e and 10.7 Å³; O -0.74 e and 12.0 Å³; the perfect host's Hf +2.77 e and 9.8 Å³; the perfect host's O -1.39 e and 12.5 Å³", "elastic_dipole_eV": {"HSE06": [13.0, 8.9, 5.3, 1.8, 6.4, -2.4], "DD-r²SCAN": [13.4, 8.9, 6.0, 1.9, 7.0, -3.0], "r²SCAN": [12.8, 8.7, 5.5, 1.8, 7.0, -3.3]}, "relaxation_volume_Å3": {"HSE06": 5.9, "DD-r²SCAN": 5.9, "r²SCAN": 5.8}, "slopes_of_the_formation_energy": {"meV_per_%_of_biaxial_strain": {"(0 0 1)": {"HSE06": -148, "DD-r²SCAN": -145, "r²SCAN": -140}}, "meV_per_%_of_strain_under_uniaxial_stress": {"[1 0 0]": {"HSE06": -58, "DD-r²SCAN": -58, "r²SCAN": -53}}}}, {"charge": -2, "net_spin_μB": 0, "structure_in_HSE06": {"point_group_within_0.1_Å": "1", "in_words": "One Ca has 7 O at 2.20 to 2.40 Å, and lies on a site of Hf, which in the perfect crystal has 7 neighbours at a mean 2.15 Å.", "nearest_atoms_Å": ["Ca 0.00 0.00 0.00", "O 1.87 1.09 0.35", "O 1.22 -1.68 -0.76", "O -0.73 1.52 -1.52", "O 0.79 -0.74 2.04", "O -1.20 1.60 1.25", "O -1.69 -1.24 1.08", "O -1.21 -1.16 -1.73"]}, "Bader_charges_and_volumes_in_HSE06": "Ca +1.59 e and 10.4 Å³", "elastic_dipole_eV": {"HSE06": [17.6, 10.5, 6.4, 0.0, 0.2, -1.7], "DD-r²SCAN": [18.6, 10.5, 8.1, 0.0, 0.0, -1.8], "r²SCAN": [17.7, 10.1, 7.4, 0.0, 0.2, -1.7]}, "relaxation_volume_Å3": {"HSE06": 8.7, "DD-r²SCAN": 10.0, "r²SCAN": 9.7}, "relaxation_volume_with_the_Fermi_level_at_the_conduction_band_Å3": {"HSE06": 8.6, "DD-r²SCAN": 7.5, "r²SCAN": 8.0}, "slopes_of_the_formation_energy": {"meV_per_%_of_biaxial_strain": {"(0 0 1)": {"HSE06": -222, "DD-r²SCAN": -214, "r²SCAN": -206}}, "meV_per_%_of_strain_under_uniaxial_stress": {"[1 0 0]": {"HSE06": -127, "DD-r²SCAN": -137, "r²SCAN": -129}}}}], "levels": [{"transition": "(0/-2)", "above_the_valence_band_eV": {"HSE06": 1.23, "DD-r²SCAN": 1.59, "r²SCAN": 0.39}, "growth_of_its_distance_from_the_valence_band_meV_per_GPa": {"HSE06": 9, "DD-r²SCAN": 13, "r²SCAN": 12}, "growth_of_its_distance_from_the_conduction_band_meV_per_GPa": {"HSE06": -8, "DD-r²SCAN": -5, "r²SCAN": -7}}], "agreement_of_the_methods": "Each of the defect's volumes and slopes has 3 methods. Of the 9 that aren't close to zero, they agree on every sign, and their range is a median 9% of the largest size. They agree on the order of the charges' volumes.", "series_in_HSE06": {"hydrostatic_pressure": {"volume_change_%": [-1.5, 0.0, 1.5], "pressure_GPa": [3.05, 0.0, -3.16], "band_gap_eV": [5.732, 5.718, 5.723], "charge_0": {"change_in_formation_energy_meV": [118, 0, -115], "mean_distance_from_Ca_to_its_7_nearest_O_Å": [2.271, 2.28, 2.291]}, "charge_-2": {"change_in_formation_energy_meV": [184, 0, -166], "mean_distance_from_Ca_to_its_7_nearest_O_Å": [2.287, 2.3, 2.315]}, "(0/-2)_above_the_valence_band_eV": [1.262, 1.228, 1.203]}, "biaxial_strain_on_(0 0 1)": {"strain_%": [-2.0, -1.0, 0.0, 1.0, 2.0], "stress_GPa": [-8.91, -4.41, 0.0, 4.24, 8.28], "volume_change_per_unit_strain": 1.08, "band_gap_eV": [5.882, 5.782, 5.718, 5.67, 5.63], "rise_of_the_valence_top_beyond_its_mean_slope_meV": [-37, -8, 0, -7, -28], "charge_0": {"change_in_formation_energy_meV": [280, 143, 0, -153, -318], "mean_distance_from_Ca_to_its_7_nearest_O_Å": [2.26, 2.27, 2.28, 2.29, 2.302]}, "charge_-2": {"change_in_formation_energy_meV": [487, 232, 0, -213, -408], "mean_distance_from_Ca_to_its_7_nearest_O_Å": [2.278, 2.288, 2.3, 2.313, 2.326]}, "(0/-2)_above_the_valence_band_eV": [1.332, 1.273, 1.228, 1.198, 1.183]}, "uniaxial_stress_along_[1 0 0]": {"strain_%": [-1.0, 0.0, 1.0], "stress_GPa": [-2.48, 0.0, 2.59], "volume_change_per_unit_strain": 0.49, "band_gap_eV": [5.737, 5.718, 5.7], "charge_0": {"change_in_formation_energy_meV": [54, 0, -63], "mean_distance_from_Ca_to_its_7_nearest_O_Å": [2.28, 2.28, 2.281]}, "charge_-2": {"change_in_formation_energy_meV": [127, 0, -130], "mean_distance_from_Ca_to_its_7_nearest_O_Å": [2.297, 2.3, 2.304]}, "(0/-2)_above_the_valence_band_eV": [1.265, 1.228, 1.195]}}, "run_times": ["HSE06 relaxation and search for lower states of the perfect supercell, in the DFT code (144 atoms): 42 s on one H200.", "HSE06 relaxation and search for lower states, in the DFT code, 2 runs (144 atoms): 40 to 44 s each on one H100.", "HSE06 relaxations and searches for lower states under strain of the perfect supercell, in the DFT code, 2 runs (144 atoms): 76 to 92 s each on one H200.", "HSE06 relaxations and searches for lower states under strain of the perfect supercell, in the DFT code (144 atoms): 138 s on one H100.", "HSE06 relaxations and searches for lower states under strain, in the DFT code, 2 runs (144 atoms): 274 to 302 s each on one H100.", "DD-r²SCAN relaxation and search for lower states of the perfect supercell, in the DFT code (144 atoms): 56 s on one H200.", "DD-r²SCAN relaxation and search for lower states, in the DFT code, 2 runs (144 atoms): 58 to 59 s each on one H100.", "r²SCAN relaxation and search for lower states of the perfect supercell, in the DFT code (144 atoms): 178 s on 16 vCPUs (AMD EPYC).", "r²SCAN relaxation and search for lower states, in the DFT code, 2 runs (144 atoms): 161 to 166 s each on 16 vCPUs (AMD EPYC)."]}